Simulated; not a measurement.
{"property": "binding of a point defect to a dislocation", "host": "Pt", "host_structure": "fcc", "dislocation": "1/2⟨110⟩ 60° dislocation", "burgers_vector": "1/2⟨110⟩, 2.77 Å long", "line": "⟨110⟩", "glide_plane": "{111}", "defect": "Ta in place of Pt", "series": ["Substitutes for Pt, and its vacancy, at the 1/2⟨110⟩ 60° dislocation in Pt, by defect", "Ta in place of Pt at the dislocations of Pt, by dislocation", "Substitutional Ta at the 1/2⟨110⟩ 60° dislocation in fcc elements, by host"], "definition": "The defect's energy in the perfect crystal less that at its best place found at the core, each over the same cell without it, so that a positive value means attraction. The defect is defined by the atoms added and removed, and may take any shape.", "cell": "A periodic cell of 630 atoms, 8.3 Å long along the line, has two straight dislocations of opposite sign. Each lies 22 Å from the nearest other, and the cell was strained to cancel its mean normal stresses across the line, which leaves shear stresses of up to 0.9 GPa. Like dislocations repeat every 42 Å on a glide plane, which makes a split or spread core narrower than a lone one. One dislocation takes the defect.", "method": "Plane-wave PAW DFT in our DFT code, at 0 K, with no vibrations or spin–orbit coupling. Every run has a cutoff of 330 eV (the middle of its fade, and below the program's default for many elements), with our DFT code's larger frozen core for Pt, and Gaussian smearing of 0.25 eV. PBEsol relaxed the structures, at its own lattice. The values in r²SCAN and RPBE are single points on those, scaled to each one's own volume. Each supercell's energy follows our DFT code's search for lower electronic states, magnetic ones included. The reference is a perfect supercell of 243 atoms with the same length along the line. Forces are under 0.02 eV/Å, with the atoms over 11 Å across the line from the defect held, on a 1×1×2 k-mesh that is shifted by a quarter step. Half-shifted meshes of 2×2×8 and 3×3×8 in the two cells, run from the same moments with no new search, change PBEsol's binding by -0.04 eV, which is added to each method's value. They also decide between places within 0.08 eV.", "search": "At the core the learned potential PET-MAD made 37 relaxations, from unlike sites and from random leaps. DFT relaxed 6 structures: the lowest of those and some sites picked for their strain or bonding. The perfect crystal was searched likewise, with 1 in DFT.", "known_errors": "This kind of calculation narrowly missed its check against measurements. r²SCAN gave 9 of 13 bindings within a factor of 1.5 (median error 18%), while H in Al, N in Fe, O in Ta and Ag in Al were 36 to 70% too weak. Differences between like cases had 13 of 16 signs right, but a median error of 53%, where 50% was allowed. That covers only the hosts Al, Fe, Ni, Cu, Ag, Ta and W. In a test with embedded-atom potentials, this cell bound a vacancy 15% more strongly in Al and 26% more strongly in Cu than a cell over twice as wide. In 5 DFT repeats, a line at least half as long again changed the binding by 0.015 eV (3%) on average. In 11 random cases, a search twice as wide and from another seed changed none by over 0.03 eV (3%). On nine bindings in Al, Cu, Mo and W, eight of them in smaller cells, r²SCAN in VASP differed by 0.012 eV (2%) on average, and by at most 0.035 eV (9%). On 27 in Al, Nb and Ta it differed by 0.029 eV (4%) on average, and most for Fe, whose moments differed too: by 0.12 eV (14%) in Ta, and by 0.23 eV in Nb, where our DFT code found no binding. In 58 tests of r²SCAN, PBEsol and RPBE on small cells, these settings gave forces within 0.5% of those at 600 eV with the default cores.", "binding_energy_eV": {"PBEsol": 0.12, "r²SCAN": 0.08, "RPBE": 0.08}, "agreement": "All find attraction. They span 0.04 eV, or 43% of their mean size.", "by_place": {"about": "PBEsol's binding at each unlike place that it relaxed, on the relaxations' mesh, plus the finer meshes' change of the best place's binding. So the other rows can be 0.1 eV off.", "columns": ["x from the core's middle (Å)", "y", "the clean site's volume (% over the crystal's)", "nearest atoms", "binding (eV)"], "rows": [[-2.6, 4.0, 2.7, "12 Pt at 2.67–2.90 Å", 0.12], [0.9, 1.9, 7.7, "12 Pt at 2.66–2.99 Å", -0.02], [-7.7, -11.7, -0.2, "12 Pt at 2.72–2.77 Å", -0.04, "between the dislocations"], [1.8, -5.0, -1.1, "12 Pt at 2.69–2.77 Å", -0.08], [2.6, -0.2, -0.4, "12 Pt at 2.61–2.87 Å", -0.35], [-2.1, -0.4, -1.8, "12 Pt at 2.61–3.11 Å", -0.4]]}, "structures_in_PBEsol": {"about": "Of the main states. Atoms are given in Å from the guest, with z along the line, and at the core y normal to {111}. The crystal's nearest neighbours are 2.77 Å apart. A Löwdin charge depends on its basis, and suits only a comparison of the two places.", "clean_core": {"atoms_unlike_the_crystal's_by_common_neighbour_analysis_in_2.77_ang_of_line": {"hcp": 4, "other": 3}}, "at_the_core": {"ang_from_the_core's_middle": 4.8, "side": "away from the extra half-plane (stretched)", "clean_site's_Voronoi_volume_percent_over_the_crystal's": 2.7, "nearest_atoms": "12 Pt at 2.67–2.90 Å", "ang_off_its_site": 0.07, "host_atoms_that_moved_over_0.3_bonds": 0, "Lowdin_charge_e": 0.24, "moment_added_to_the_cell_muB": 0.0, "atoms": ["Ta 0.00 0.00 0.00", "Pt 0.93 -2.14 1.30", "Pt 0.01 0.03 2.71", "Pt -1.71 -2.12 -0.05", "Pt -0.80 2.26 -1.32", "Pt 0.90 -2.14 -1.46", "Pt 0.02 0.05 -2.75", "Pt 1.63 2.23 0.12", "Pt -0.81 2.26 1.43", "Pt -2.44 0.10 -1.38", "Pt -2.46 0.10 1.37", "Pt 2.50 0.05 -1.32", "Pt 2.52 0.06 1.44", "Pt 1.68 2.26 -2.65", "Pt -1.76 -2.13 2.73", "Pt -1.75 -2.13 -2.83", "Pt 1.66 2.25 2.91", "Pt -3.30 2.35 0.06", "Pt 3.54 -2.10 -0.04"]}, "in_the_perfect_crystal": {"nearest_atoms": "12 Pt at 2.74–2.75 Å", "ang_off_its_site": 0.0, "host_atoms_that_moved_over_0.3_bonds": 0, "Lowdin_charge_e": 0.2, "moment_added_to_the_cell_muB": 0.0, "atoms": ["Ta 0.00 0.00 0.00", "Pt 0.00 0.00 2.74", "Pt 0.00 0.00 -2.74", "Pt -1.58 -2.24 0.00", "Pt 1.58 2.24 0.00", "Pt 2.37 0.00 -1.37", "Pt -2.37 0.00 1.37", "Pt -0.79 2.24 1.37", "Pt -0.79 2.24 -1.37", "Pt 0.79 -2.24 -1.37", "Pt 0.79 -2.24 1.37", "Pt -2.38 0.00 -1.37", "Pt 2.38 0.00 1.38", "Pt 1.60 2.27 -2.78", "Pt -1.60 -2.27 2.78", "Pt -1.61 -2.27 -2.78", "Pt -3.21 2.27 0.00", "Pt 3.21 -2.27 0.00", "Pt 1.61 2.27 2.78"]}}, "run_times": ["PBEsol relaxation of the host alone in the dipole's cell, with a search for lower electronic states, in our DFT code (630 atoms): 167 s on one H200.", "a search of a defect's sites and shapes, with the learned potential PET-MAD, 2 runs (243 to 630 atoms): 151 to 252 s each on 16 vCPUs (AMD EPYC).", "PBEsol relaxation of the defect in the dipole's cell, with a search for lower electronic states, in our DFT code, 6 runs (630 atoms): 161 to 216 s each on one H100.", "PBEsol single point of the host alone in the dipole's cell, on a finer mesh, in our DFT code (630 atoms): 90 s on one H200.", "PBEsol single point of the defect in the dipole's cell, on a finer mesh, in our DFT code (630 atoms): 165 s on one H100.", "r²SCAN single point of the defect in the dipole's cell, with a search for lower electronic states, in our DFT code (630 atoms): 267 s on one H100.", "r²SCAN single point of the host alone in the dipole's cell, with a search for lower electronic states, in our DFT code (630 atoms): 267 s on one H100.", "RPBE single point of the defect in the dipole's cell, with a search for lower electronic states, in our DFT code (630 atoms): 150 s on one H100.", "RPBE single point of the host alone in the dipole's cell, with a search for lower electronic states, in our DFT code (630 atoms): 136 s on one H100.", "PBEsol relaxation of the host alone in the perfect supercell, with a search for lower electronic states, in our DFT code (243 atoms): 576 s on 16 vCPUs (AMD EPYC).", "PBEsol relaxation of the defect in the perfect supercell, with a search for lower electronic states, in our DFT code (243 atoms): 27 s on one H100.", "PBEsol single point of the host alone in the perfect supercell, on a finer mesh, in our DFT code (243 atoms): 25 s on one H200.", "PBEsol single point of the defect in the perfect supercell, on a finer mesh, in our DFT code (243 atoms): 27 s on one H100.", "r²SCAN single point of the defect in the perfect supercell, with a search for lower electronic states, in our DFT code (243 atoms): 41 s on one H100.", "r²SCAN single point of the host alone in the perfect supercell, with a search for lower electronic states, in our DFT code (243 atoms): 1,167 s on 16 vCPUs (AMD EPYC).", "RPBE single point of the defect in the perfect supercell, with a search for lower electronic states, in our DFT code (243 atoms): 24 s on one H100.", "RPBE single point of the host alone in the perfect supercell, with a search for lower electronic states, in our DFT code (243 atoms): 668 s on 16 vCPUs (AMD EPYC)."]}